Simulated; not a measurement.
{"series": "Pairs of Li on a site of Ga with a defect on a site of N in wurtzite GaN, at the charge 0", "what_changes": "the partner", "about": "These values are gathered from the members' own records, and the series may have further members that aren't given here. A pair of members is compared in the methods that have both. The methods disagree on it if two put it in opposite orders, each by more than any stated margin, and it's otherwise too close to tell if one is within that margin. Signs are counted likewise. A percentage is null where the mean size is within the margin. Agreement between methods doesn't show that they're right.", "quantities": [{"quantity": "the relaxation volume, in Å³", "methods_and_checks": ["Plane-wave PAW DFT, from supercells' stresses, with each method on its own lattice. Against measurements, and as a share of their mean size, HSE06 missed the volumes of 12 dopants in Si, Ge, GaAs and diamond by 20% on average, the pressure shifts of 16 levels in Si, Ge, GaAs and InP by 19%, and the traceless dipoles of 6 defects in Si and diamond by 26%, with every clear sign right. Most of those levels' shifts are largely the band's own. No other host was checked, and so no oxide or nitride."], "members": [{"member": "As on a site of N", "HSE06": 9.6, "DD-r²SCAN": 9.5, "HSEsol": 8.9}, {"member": "F on a site of N", "HSE06": 4.1, "DD-r²SCAN": 3.7, "r²SCAN": 3.8, "HSEsol": 3.8}, {"member": "O on a site of N", "HSE06": 1.8, "DD-r²SCAN": 1.6, "r²SCAN": 0.7, "HSEsol": 1.5}, {"member": "S on a site of N", "HSE06": 11.9, "DD-r²SCAN": 11.8, "r²SCAN": 11.1, "HSEsol": 11.2}], "agreement": {"margin": 0.7, "all methods": {"on_each_member's_sign": {"agree": 3, "disagree": 0, "too_close_to_tell": 1}, "on_each_pair's_order": {"agree": 6, "disagree": 0}}, "DD-r²SCAN against HSE06": {"on_each_member's_sign": {"agree": 4, "disagree": 0}, "on_each_pair's_order": {"agree": 6, "disagree": 0}, "mean_difference": -0.2, "mean_absolute_difference_as_percent_of_the_mean_size": 2.9, "mean_absolute_difference_in_changes_between_members_as_percent_of_their_mean_size": 2.8}, "HSEsol against HSE06": {"on_each_member's_sign": {"agree": 4, "disagree": 0}, "on_each_pair's_order": {"agree": 6, "disagree": 0}, "mean_difference": -0.5, "mean_absolute_difference_as_percent_of_the_mean_size": 7.3, "mean_absolute_difference_in_changes_between_members_as_percent_of_their_mean_size": 4.5}, "r²SCAN against HSE06": {"on_each_member's_sign": {"agree": 2, "disagree": 0, "too_close_to_tell": 1}, "on_each_pair's_order": {"agree": 3, "disagree": 0}, "mean_difference": -0.733, "mean_absolute_difference_as_percent_of_the_mean_size": 12.4, "mean_absolute_difference_in_changes_between_members_as_percent_of_their_mean_size": 7.9}}}]}